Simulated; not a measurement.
{"reaction": "Si(CH3)3(OCH3) + SiCl(OSiH3)3 → SiCl(CH3)3 + Si(OCH3)(OSiH3)3", "site": "SiCl(OSiH3)3 stands for a chloride. The surface is silica.", "what": "Exchange. It breaks Si–O and Si–Cl, and makes Si–Cl and Si–O.", "about": "In area-selective deposition, unwanted growth often starts at a few sites or flaws of the surface that should stay bare. This is one first reaction at such a site, of a precursor, a fragment of one, an inhibitor, a co-reactant or a by-product. The second reactant is a small molecule that stands for one site of a surface, and its other groups only cap the bonds that would go on into the solid. It's free in the gas, so it lacks the solid's stiffness, crowding and neighbouring sites, and a cap that bends round and binds can set a value or a trend. Each molecule is taken as a monomer, though some dimerise, as many of Al's do. The entropies and rates are those of two free molecules, so they don't give a chance of sticking to a surface. The reaction was listed by rule, so the same pair may react faster in another way, and its molecules may never have been made. A complex may be held by a cap, and needn't be the lowest. Formulas show which atoms were joined at the start, and no multiple bonds.", "method": {"program": "PySCF 2.15.1, in Gaussian basis sets with density fitting. Elements beyond Kr have scalar-relativistic core potentials, and lighter ones no relativity.", "search": "The learned potential OrbMol-v2 searched each molecule's shapes, conformers and spins. It sought the path from random guesses with the bonds half made, and by drawing the free molecules together, and followed each saddle down on both sides. Isomers of one complex are taken to interconvert freely.", "structures": "The lowest few forms of each molecule and the lowest path's saddles were relaxed in ωB97X-D3(BJ), in def2-TZVP with def2-SVP on C and H. So were that path's intermediates, and the reactants' complex and the deepest one where the potential binds them by over 34 kJ/mol, in one whole spin. That functional also gave the harmonic vibrations (by finite differences), the dipoles, the Mayer bond orders and the Hirshfeld charges, whose free atoms are spherical, spin-restricted Hartree–Fock ones.", "energies": "Single points on those structures in def2-TZVPD, with no counterpoise correction. ωB97M-V is the main method, and each molecule has the spin that is lowest in it. Open shells are unrestricted, and so is a singlet saddle, pair's complex or molecule with a partly filled d shell, where ωB97X-D3(BJ) finds that lower. Those states were tested for stability only in that functional, from which the others start. The d⁰ molecules of Cr, Ru and Os were tested too, unless a doubt says otherwise, but are taken as open shells only where all four functionals prefer that by 8 kJ/mol or more, since exact exchange favours it. Other singlet molecules are restricted and untested. r²SCAN has no exact exchange, and usually puts barriers too low. Spin–orbit coupling is left out, but for the levels of free O, OH and halogen atoms, which are from separate first-order PBE0 runs in our DFT code.", "CCSD(T)": "On restricted Hartree–Fock orbitals with a frozen core, in def2-TZVPP, plus MP2's change on going to def2-QZVPP. It isn't extrapolated to a complete basis. Transition metals' outer s and p shells, and the d shells of Ga to Br and In to I, are correlated in these valence bases with no counterpoise correction, which overbinds their saddles and complexes (by up to 26 kJ/mol, or 39%, in a few tests in MP2).", "thermal_terms": "Ideal gases at 1 bar, of rigid rotors with unscaled harmonic vibrations, each in one conformer. The entropy of modes under about 100 cm⁻¹ is damped by Grimme's formula. All the methods share these terms.", "rates": "Transition-state theory from the free reactants over each saddle, with Eckart's tunnelling. That is in series with their meeting, as hard spheres 5 Å across, and with the products' parting, by detailed balance with such a meeting (or for a single product, with its falling apart at kT/h). They're forward rates, in the limit of high pressure, with any complex in a steady state. An error of 10 kJ/mol changes one eightfold at 300 °C. The shared entropies' error can be tenfold too, and isn't in the spread."}, "known_errors": ["Against measurements on small molecules, ωB97M-V missed three of our five marks. Its reaction enthalpies are off by 7 kJ/mol on average (8%) in 27 cases with no transition metal, which passed, and by 20 (24%) in 14 with one, which missed. Its 16 rates of abstraction are off threefold on average, which passed. Its 12 other rates are off twentyfold, and their changes between like cases by 106%, which missed. The worst are its only two of transition metals: Ti(NMe2)4 with NH3 is ten million times too slow, for no known reason, and Fe(CO)4 with H2, which changes spin, 20,000 times too fast. Its 20 activation energies are off by 7 kJ/mol (42%), which missed. In that order CCSD(T), which lacks that Ti case, is off by 6%, 16%, elevenfold, eightfold and 21%. Four more cases have no calculated rate. Nearly all the rates are of silanes and germanes, and none is of Mo, W, Ru, Rh or Ir, nor of an exchange between centres, a silylation, an addition to an oxo or a transfer of O.", "In 47 random cases with a rate, most of them small, a separate search from other random starts gave one over ten times higher in 1 (2%), by 300,000 times, and over ten times lower in 2.", "DFT refines only the potential's lowest saddle for a stage, unless that fails. ", "No site's model was checked against a measurement on a surface. So a small difference between two sites may be chance."], "molecules": {"Si(CH3)3(OCH3)": {"spin": "singlet", "reacting_bonds": ["Si–O 1.66 Å, order 1.12"], "charges_e": ["Si +0.43"], "dipole_D": 1.14, "symmetry_number": 1}, "SiCl(OSiH3)3": {"spin": "singlet", "reacting_bonds": ["Si–Cl 2.06 Å, order 1.12"], "charges_e": ["Si +0.57"], "dipole_D": 0.12, "symmetry_number": 3}, "SiCl(CH3)3": {"spin": "singlet", "reacting_bonds": ["Si–Cl 2.08 Å, order 1.09"], "charges_e": ["Si +0.39"], "dipole_D": 2.32, "symmetry_number": 3}, "Si(OCH3)(OSiH3)3": {"spin": "singlet", "reacting_bonds": ["Si–O 1.62 Å, order 1.24"], "charges_e": ["Si +0.60"], "dipole_D": 1.13, "symmetry_number": 1}}, "reaction_enthalpy_at_298_K_kJ_mol": {"ωB97M-V": -24.4, "PW6B95-D3(BJ)": -24.7, "PBE0-D3(BJ)": -25.1, "r²SCAN-D4": -24.5, "CCSD(T)": -24.2, "range": "0.9 kJ/mol, 4% of their mean size", "signs": "agree"}, "of_which_zero_point_kJ_mol": 1.4, "reaction_entropy_at_298_K_J_mol_K": -5.0, "ωB97M-V_reaction_free_energy_at_1_bar_kJ_mol": {"100 °C": -22.7, "200 °C": -22.4, "300 °C": -22.2, "400 °C": -22.0}, "paths": [{"whole_spin": "singlet", "tries": 384, "path": "The lowest found. A lower one may exist.", "another_search": "Those tries were in two searches, of which the other found no path.", "stages": [{"saddle_between": "the reactants' complex and the products' complex, by descents in DFT", "imaginary_mode_cm-1": "95i", "enthalpy_over_the_free_reactants_at_298_K_kJ_mol": {"ωB97M-V": 92.3, "PW6B95-D3(BJ)": 93.1, "PBE0-D3(BJ)": 98.8, "r²SCAN-D4": 100.2, "range": "7.9 kJ/mol, 8% of their mean size", "signs": "agree"}, "of_which_zero_point_kJ_mol": 8.5, "entropy_at_298_K_J_mol_K": -218.3, "parting": ["Si–O 2.00 Å, order 0.46", "Si–Cl 3.10 Å, order 0.11"], "forming": ["Si–Cl 2.37 Å, order 0.72", "Si–O 1.68 Å, order 0.93"], "charge_on_the_first_reactants_atoms_e": 0.14, "structure_Å": "C 0.00 0.00 0.00; H 1.02 -0.15 -0.38; H -0.44 -0.98 0.23; H -0.62 0.53 -0.74; O 0.06 0.77 1.22; Si -0.79 -0.03 2.85; C -1.12 0.99 4.39; H -1.92 0.47 4.94; H -0.25 1.12 5.04; H -1.53 1.97 4.12; C -0.83 -1.90 2.97; H -1.87 -2.27 2.93; H -0.35 -2.24 3.90; H -0.27 -2.36 2.14; C -2.43 0.31 1.93; H -3.25 0.03 2.61; H -2.55 1.38 1.69; H -2.56 -0.26 1.00; Si 3.98 1.21 1.78; H 4.00 1.70 3.18; H 5.10 1.84 1.04; H 4.13 -0.26 1.70; O 2.61 1.71 0.99; Si 1.08 2.10 1.24; Cl 1.52 -0.13 3.35; O 0.78 2.91 2.59; Si -0.01 4.27 3.07; H -1.45 4.18 2.69; H 0.12 4.37 4.54; H 0.60 5.45 2.42; O 0.60 2.96 -0.05; Si 1.41 3.54 -1.36; H 1.88 2.41 -2.20; H 0.46 4.37 -2.14; H 2.57 4.36 -0.94"}], "lowest_complexes_found": [{"what": "the reactants' complex", "enthalpy_over_the_free_reactants_at_298_K_kJ_mol": {"ωB97M-V": -32.9, "PW6B95-D3(BJ)": -37.0, "PBE0-D3(BJ)": -29.5, "r²SCAN-D4": -27.4, "range": "9.6 kJ/mol, 30% of their mean size", "signs": "agree"}, "entropy_at_298_K_J_mol_K": -203.8, "parting": ["Si–O 1.67 Å, order 1.00", "Si–Cl 2.05 Å, order 1.11"], "forming": ["Si–Cl 4.57 Å, order 0.00", "Si–O 3.35 Å, order 0.00"], "charge_on_the_first_reactants_atoms_e": 0.07}]}], "rates": {"°C": [100, 200, 300, 400], "log10_rate_constant_cm3_per_molecule_and_s": {"ωB97M-V": [-30.7, -27.8, -25.8, -24.4], "PW6B95-D3(BJ)": [-30.8, -27.9, -25.9, -24.5], "PBE0-D3(BJ)": [-31.6, -28.5, -26.4, -24.9], "r²SCAN-D4": [-31.8, -28.7, -26.6, -25.1], "range": [1.1, 0.9, 0.8, 0.7]}, "ωB97M-V_log10_chance_per_collision": [-21.2, -18.3, -16.4, -15.0], "ωB97M-V_limited_at_300_°C_by": "a saddle", "ωB97M-V_tunnelling_factor_at_the_highest_saddle": [1.0, 1.0, 1.0, 1.0]}, "doubts": ["Some of these results are doubtful; see the notes after them."], "notes_on_the_results": {"doubts": ["On the potential the singlet saddle's descent towards the reactants stops in a strained form, about 60 kJ/mol over them. The way between the two wasn't sought, so the barrier may be higher.", "DFT didn't confirm the potential's lowest saddle for a stage of the singlet path, so the one given is from its next, which was up to 39 kJ/mol higher."]}, "run_times": ["search over shapes, conformers and spins, with the learned potential OrbMol-v2, 4 runs (14 to 21 atoms): 29 to 102 s each on 4 vCPUs (AMD EPYC, Intel Xeon).", "ωB97X-D3(BJ) relaxations and vibrations, and single points in four functionals, in PySCF, 2 runs (14 to 18 atoms): 279 to 464 s each on 8 vCPUs (AMD EPYC, Intel Xeon).", "ωB97X-D3(BJ) relaxations and vibrations, and single points in four functionals, in PySCF, 2 runs (17 to 21 atoms): 846 to 1,387 s each on 16 vCPUs (AMD EPYC).", "search for a reaction's path, with the learned potential OrbMol-v2, 2 runs (35 atoms): 2,661 to 2,991 s each on 16 vCPUs (AMD EPYC, Intel Xeon).", "ωB97X-D3(BJ) relaxation of a complex, its vibrations, and single points in four functionals, in PySCF, 3 runs (35 atoms): 4,823 to 18,309 s each on 32 vCPUs (AMD EPYC).", "ωB97X-D3(BJ) saddle search and vibrations, and single points in four functionals, in PySCF, 2 runs (35 atoms): 5,967 to 34,909 s each on 32 vCPUs (AMD EPYC, Intel Xeon).", "CCSD(T) in a triple-zeta basis, and MP2 in that and a quadruple-zeta one, in PySCF, 2 runs (14 to 18 atoms): 504 to 2,697 s each on 16 vCPUs (AMD EPYC).", "CCSD(T) in a triple-zeta basis, and MP2 in that and a quadruple-zeta one, in PySCF, 2 runs (17 to 21 atoms): 2,468 to 4,379 s each on 32 vCPUs (AMD EPYC)."]}